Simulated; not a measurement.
{"film": "amorphous In–Ga–Zn oxide (In:Ga:Zn = 4:1:1)", "defect": "an oxygen vacancy", "series": "Oxygen vacancies in amorphous In–Ga–Zn oxide (In:Ga:Zn = 4:1:1), from site to site", "method": "Plane-wave PAW DFT in our DFT code, at the one k-point (¼, ¼, ¼) and at the film's own fixed lattice. r²SCAN found the structures, with the middle of a smooth cutoff at 330 eV in the searches and then at 540 eV. HSE06, DD-PBE0 and HISS are single points at those structures, at 510 eV. DD-PBE0 has 1/ε∞ = 0.257 of exact exchange, by the film's calculated ε∞, and HISS is a double range-separated hybrid. An even number of electrons was relaxed without spin, and then tested for a lower magnetic state in r²SCAN, but in the hybrids only at saddles with a narrow gap. \"HSE06, relaxed\" is no single point, but has each structure converged again in HSE06. At each charge DFT relaxed starting structures about the site, and for a full shell that stayed there a learned potential proposed more. The lowest form at the site was taken, which needn't be the lowest in the cell. Where hops were searched, it then settled, step by step, into any lower minimum that it reaches with its electrons kept, either over less than 0.2 eV or, if that minimum is no hop away, by a way no higher than its lowest hop. Values are for the settled form unless they say otherwise. A vacancy lies at that O site of the perfect film which is left over when all O are matched to those by the least movement, so it can move while trapped electrons stay on some of the same metals. An ionised one often settles at another site, and its main level then includes that move. Annealing, which wasn't done, would let an ionised one find lower sites and the glass close up further about it, and so raise its levels. A hop moves an O or H by over 1.5 Å to another site, or changes what an H is bonded to. It keeps any trapped electrons at every minimum and saddle on its way, and in r²SCAN has a barrier back of at least 0.15 eV. Its barrier is r²SCAN's highest saddle over the start, with no zero-point energy or correction for images. Where it has several, those within 0.1 eV of that one were tested too, and some lower ones, as where its prefactor is large. Its rate adds the waiting time over any of them that lengthens the wait by a quarter or more in some method. An untested one may still be the slowest. A rate is along that one way, and counts no time in any minimum but the start. A hop's end may fall further. A single hop may be undone, so these aren't the activation energies of diffusion. Climbing-image nudged elastic bands (NEBs) ran towards the likeliest neighbouring minima. A saddle was sought at each hump, and any that converged was relaxed down both sides, until saddles, or NEBs with no hump, joined the two ends, or a few rounds had run. The lowest hops found are given, with each sort of end in turn. Rates are from harmonic transition-state theory with quantum modes and no thermal expansion, times Skodje and Truhlar's tunnelling factor for a parabolic barrier. A prefactor is one saddle's rate divided by exp(−barrier/kT), so it includes the zero-point energy, which the barrier leaves out. Every method's rate has r²SCAN's prefactor, in which any other mode within 15 cm⁻¹ of zero counts as 15. The modes are the whole cell's, at the lower cutoff. Structures and charges are r²SCAN's. In, Ga and Zn count as bonded to O within 2.65, 2.35 and 2.5 Å, and to H within 2.45, 2.2 and 2.25. A bond to O is broken or made if it passes that by 0.15 Å on both sides. Coordinates are in Å from the O, the vacant site, the H or the middle of two H.", "film's_making": "The film is modelled by 7 cubic, periodic and stoichiometric cells of 174 atoms, with no surface and no hydrogen of their own. A learned potential cooled each from a melt, at 10 K/ps from 1,900 to 700 K, at no pressure. 1 more of this film's cells was dropped for beginning to crystallise. r²SCAN relaxed the cells to zero pressure, though a cube keeps a shear stress of about 1 GPa, and aged them: it put a vacancy (neutral, and +2) or a proton at each O, or a hydride beside each metal atom, relaxed, undid that and relaxed again, and kept any form that was over 0.04 eV lower with no O–O or metal–metal bond. A wider search can still find lower ones. A sputtered or ALD film isn't made so, and its structure may differ.", "known_errors": "At 34 sites r²SCAN's search was repeated with twice the effort and another seed. Of their 50 lowest barriers, 37 stayed within 0.05 eV. The rest moved by a median of 24%, and three several-fold, mostly as the defect began in another form. At the full cutoff and with opposite finite differences, 12 hops' r²SCAN prefactors moved by 0.08 of a decade (root mean square; 20%), but the harmonic approximation itself wasn't tested. Converged again in cells eight times as large, in r²SCAN at the lower cutoff, 61 barriers moved by 0.10 eV (root mean square; 12% of their mean), and most where the defect rearranges the film widely. Nine more had saddles whose filled level lay over r²SCAN's conduction edge or within 0.3 eV of it, and at least four of those ionised. Even with their electrons kept at the defect, the nine fell by 25% on average (17% in HSE06 at those structures), and two by over 75%. At the same structures, 31 r²SCAN barriers differed in VASP by 0.05 eV (root mean square; 6%). Against the RPA at the same structures, 36 barriers of defects with H were on average 12% lower in r²SCAN, and 7 to 8% in HSE06 and DD-PBE0, while HISS's scattered by 12%. For 24 of bare vacancies, the root mean square difference was 5% in HSE06 and DD-PBE0, 10% in r²SCAN and 14% in HISS. ", "lab_check": "We found no measured barrier or rate that is known to be this defect's, so these values are unchecked. Models of films' anneals and transistors' drift that were built on like calculations have missed their tests against measurements.", "cell": {"atoms": "In48 Ga12 Zn12 O102", "side_Å": 13.05, "film's_density_g/cm³": 6.37}, "site": "cell 4, site 160 (In3Ga), an O that was chosen at random, apart from its cell's others", "charges": [{"charge": "+2", "start": {"vacant_O_site_in_the_perfect_film": {"its_metals_(and_how_many_O_each_has)": "Ga at 1.86 Å (4 O), In at 2.08 Å (5 O), In at 2.16 Å (6 O), In at 2.59 Å (6 O)", "Bader_charge_e": -1.29, "electron's_potential_energy_over_the_mean_at_O_eV": -0.14}}, "search": "10 relaxations at neighbouring places, 14 NEBs and 12 saddles", "hops": [{"hop": "the vacancy moves", "saddles_on_the_way": 1, "film's_change": {"furthest_move": "O by 2.88 Å", "move_over_0.5_Å": "2 O, 1 Ga and 1 Zn", "bonds_broken": "3 In–O and 1 Zn–O", "bonds_made": "3 In–O and 1 Zn–O"}, "saddle": {"its_unstable_mode_moves_most": "O", "moving_O's_metals": "Ga at 1.80 Å (4 O), In at 2.12 Å (6 O)", "atoms_within_3.5_Å_of_the_moving_O_xyz": "O 0.00 0.00 0.00; Ga -0.51 1.29 1.15; In 1.44 -1.24 0.93; O -0.32 -1.23 -2.48; O -0.63 0.31 2.75; O 2.30 -1.35 -1.06; O -1.75 2.42 0.35; In 0.00 0.75 -2.95; Ga 0.92 -2.35 -1.71; O 0.83 2.44 1.83; In -1.69 -1.56 2.22; O 0.76 -3.21 -0.02; O 2.53 -0.14 2.29", "imaginary_wavenumber_cm⁻¹": 87}, "end": {"metals_about_the_emptied_site": "In3Zn"}, "end_over_the_start_eV": {"r²SCAN": -1.45, "HSE06": -1.64, "DD-PBE0": -1.65, "HISS": -1.97, "HSE06, relaxed": -1.63}, "barrier_eV": {"r²SCAN": 0.42, "HSE06": 0.42, "DD-PBE0": 0.42, "HISS": 0.39, "HSE06, relaxed": 0.41}, "barrier's_range_across_methods": {"eV": 0.04, "percent_of_their_mean": 9}, "zero-point_change_eV": 0.01, "rates": {"100 °C": {"prefactor_THz": 4.0, "log10_of_the_rate_per_second": {"r²SCAN": 6.9, "HSE06": 6.9, "DD-PBE0": 7.0, "HISS": 7.4, "HSE06, relaxed": 7.0}, "range_in_decades": 0.5}, "250 °C": {"prefactor_THz": 4.4, "log10_of_the_rate_per_second": {"r²SCAN": 8.6, "HSE06": 8.6, "DD-PBE0": 8.6, "HISS": 8.9, "HSE06, relaxed": 8.7}, "range_in_decades": 0.3}, "400 °C": {"prefactor_THz": 4.6, "log10_of_the_rate_per_second": {"r²SCAN": 9.5, "HSE06": 9.5, "DD-PBE0": 9.5, "HISS": 9.8, "HSE06, relaxed": 9.6}, "range_in_decades": 0.3}}}, {"hop": "the vacancy moves", "saddles_on_the_way": 1, "at_the_highest": "a rearrangement on the way", "film's_change": {"furthest_move": "O by 2.34 Å", "move_over_0.5_Å": "3 O, 1 Ga and 2 In", "bonds_broken": "3 In–O and 1 Ga–O", "bonds_made": "4 In–O and 1 Ga–O"}, "saddle": {"its_unstable_mode_moves_most": "O", "moving_O's_metals": "In at 2.10 Å (5 O), In at 2.33 Å (6 O), In at 2.50 Å (5 O)", "atoms_within_3.5_Å_of_the_moving_O_xyz": "O 0.00 0.00 0.00; In -0.12 1.41 1.55; In 1.22 -1.80 -0.83; In -1.80 -0.88 -1.50; O -0.03 -1.21 -2.42; In 2.49 1.34 -0.52; O 0.07 -3.03 0.33; O 2.56 -0.41 -1.82; O -1.68 2.71 0.76; O 1.60 2.98 0.52; O -1.33 0.52 3.13; In 1.17 0.30 -3.25; O -2.71 0.94 -1.99", "imaginary_wavenumber_cm⁻¹": 95}, "end": {"metals_about_the_emptied_site": "In3"}, "end_over_the_start_eV": {"r²SCAN": -1.13, "HSE06": -1.14, "DD-PBE0": -1.15, "HISS": -1.23, "HSE06, relaxed": -1.14}, "barrier_eV": {"r²SCAN": 0.44, "HSE06": 0.53, "DD-PBE0": 0.53, "HISS": 0.65, "HSE06, relaxed": 0.52}, "barrier's_range_across_methods": {"eV": 0.22, "percent_of_their_mean": 40}, "zero-point_change_eV": -0.04, "rates": {"100 °C": {"prefactor_THz": 83.0, "log10_of_the_rate_per_second": {"r²SCAN": 8.0, "HSE06": 6.8, "DD-PBE0": 6.7, "HISS": 5.1, "HSE06, relaxed": 6.9}, "range_in_decades": 2.9}, "250 °C": {"prefactor_THz": 75.0, "log10_of_the_rate_per_second": {"r²SCAN": 9.7, "HSE06": 8.8, "DD-PBE0": 8.7, "HISS": 7.6, "HSE06, relaxed": 8.9}, "range_in_decades": 2.1}, "400 °C": {"prefactor_THz": 72.0, "log10_of_the_rate_per_second": {"r²SCAN": 10.6, "HSE06": 9.9, "DD-PBE0": 9.9, "HISS": 9.0, "HSE06, relaxed": 10.0}, "range_in_decades": 1.6}}}, {"hop": "the vacancy moves", "saddles_on_the_way": 3, "film's_change": {"furthest_move": "O by 3.11 Å", "move_over_0.5_Å": "8 O, 1 Zn, 1 Ga and 1 In", "bonds_broken": "4 In–O, 3 Ga–O and 4 Zn–O", "bonds_made": "4 In–O, 1 Ga–O and 3 Zn–O"}, "saddle": {"its_unstable_mode_moves_most": "O", "moving_O's_metals": "In at 2.08 Å (5 O), In at 2.12 Å (5 O), Zn at 2.43 Å (4 O)", "atoms_within_3.5_Å_of_the_moving_O_xyz": "O 0.00 0.00 0.00; In 1.17 -0.91 -1.46; In 0.45 2.02 -0.48; Zn -1.89 -1.16 1.00; O -1.08 -0.07 2.38; O 0.53 0.99 -2.41; Ga 0.60 -0.71 2.80; O 0.75 -2.40 2.06; O 1.04 -2.95 -0.97; Zn -1.18 0.35 -3.26", "imaginary_wavenumber_cm⁻¹": 80}, "end": {"metals_about_the_emptied_site": "In2Zn2"}, "end_over_the_start_eV": {"r²SCAN": -0.81, "HSE06": -0.79, "DD-PBE0": -0.8, "HISS": -0.95, "HSE06, relaxed": -0.8}, "barrier_eV": {"r²SCAN": 0.72, "HSE06": 0.76, "DD-PBE0": 0.76, "HISS": 0.81, "HSE06, relaxed": 0.75}, "barrier's_range_across_methods": {"eV": 0.09, "percent_of_their_mean": 12}, "zero-point_change_eV": -0.02, "other_saddles_that_slow_it": [{"over_r²SCAN's_highest_eV": {"r²SCAN": -0.02, "HSE06": 0.05, "DD-PBE0": 0.05, "HISS": 0.11}, "imaginary_wavenumber_cm⁻¹": 106, "zero-point_change_eV": -0.04, "prefactor_THz": {"100 °C": 180.0, "250 °C": 160.0, "400 °C": 160.0}}], "rates": {"100 °C": {"prefactor_THz": 290.0, "log10_of_the_rate_per_second": {"r²SCAN": 4.4, "HSE06": 3.2, "DD-PBE0": 3.2, "HISS": 1.8, "HSE06, relaxed": 3.3}, "range_in_decades": 2.6}, "250 °C": {"prefactor_THz": 290.0, "log10_of_the_rate_per_second": {"r²SCAN": 7.2, "HSE06": 6.3, "DD-PBE0": 6.3, "HISS": 5.3, "HSE06, relaxed": 6.4}, "range_in_decades": 1.9}, "400 °C": {"prefactor_THz": 290.0, "log10_of_the_rate_per_second": {"r²SCAN": 8.7, "HSE06": 8.0, "DD-PBE0": 8.0, "HISS": 7.2, "HSE06, relaxed": 8.1}, "range_in_decades": 1.4}}, "notes": ["Its rates count the other saddle given too, while the barrier and the prefactor beside them are those of r²SCAN's highest alone. A height over it is from single points at both saddles, as the search left them, with spin tested only at a narrow gap. Relaxed HSE06 takes HSE06's."]}]}, {"charge": "0", "start": {"vacant_O_site_in_the_perfect_film": {"its_metals_(and_how_many_O_each_has)": "Ga at 1.86 Å (4 O), In at 2.08 Å (5 O), In at 2.16 Å (6 O), In at 2.59 Å (6 O)", "Bader_charge_e": -1.29, "electron's_potential_energy_over_the_mean_at_O_eV": -0.14}, "trapped_electrons": {"of_the_highest_filled_level": "In with 4 O has 18% (and gains 0.60 e), Ga with 3 O has 15% (and gains 0.49 e)", "closest_of_those_metals": "In–Ga at 2.90 Å, against 3.58 in the perfect film"}}, "search": "11 relaxations at neighbouring places, 12 NEBs and 15 saddles", "ionising": "It can give electrons to the conduction band. In r²SCAN the lowest such way found has its top 0.41 eV over the start. That is only an upper bound, and has no rate, since the band lies well over its true edge at this k-point.", "hops": "None with a converged saddle and its electrons trapped all the way was found within about 3.5 eV, which doesn't show that there is none."}], "note_on_the_runs": "A run of rough relaxations has up to four, with the time of all and the steps of the longest.", "run_times": ["rough r²SCAN relaxations of a search, in our DFT code, 6 runs (173 atoms): 183 to 552 s each on 8 vCPUs (AMD EPYC).", "rough r²SCAN bands, with their saddles and descents, in our DFT code, 26 runs (173 atoms): 121 to 1,325 s each on 8 vCPUs (AMD EPYC, Intel Xeon).", "r²SCAN saddle search and single point, in our DFT code, 3 runs (173 atoms): 296 to 391 s each on 8 vCPUs (AMD EPYC).", "single points in HSE06, DD-PBE0, HISS, with the search for lower states, in our DFT code, 6 runs (173 atoms): 39 to 78 s each on one H200.", "HSE06 saddle search and single point, in our DFT code, 3 runs (173 atoms): 29 to 39 s each on one H200.", "r²SCAN relaxation and single point, in our DFT code, 4 runs (173 atoms): 283 to 424 s each on 8 vCPUs (AMD EPYC).", "HSE06 relaxation and single point, in our DFT code, 3 runs (173 atoms): 21 to 28 s each on one H200.", "the whole cell's rough r²SCAN force constants, by finite differences, in our DFT code, 4 runs (173 atoms): 213 to 251 s each on one H200.", "the whole cell's rough r²SCAN force constants, by finite differences, in our DFT code, 2 runs (173 atoms): 213 to 216 s each on one H100.", "single points in r²SCAN, HSE06, DD-PBE0, HISS, with the search for lower states, in our DFT code, 3 runs (173 atoms): 41 to 60 s each on one H100."]}